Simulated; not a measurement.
{"material": "R-3m NaTmS₂(10-14) on P4/nmm AgLaOS(001)", "family": "junctions of semiconductors and insulators", "design": {"substrate": "AgLaOS", "film": "NaTmS2", "fit": 1}, "method": "One abrupt interface between two stoichiometric slabs in vacuum, at 0 K, with the film strained to the substrate. Indices are on the axes of each space group's standard setting. Each crystal was relaxed beforehand in r²SCAN+rVV10 in VASP. The learned potential PET-MAD ranked its faces and endings, and with D3 chose the arrangement, and but for magnetic metals and some other magnets set the film's thinning and inner displacements and each slab's far face, which DFT holds as they are. r²SCAN+rVV10 in our DFT code (PAW, 480 eV, dipole correction) relaxed up to 6 Å on each side of the interface, and the same atoms of each slab alone, for up to three pairs of endings. The values are those of the pair with the highest work of separation less the cost of its two cuts, which is the potential's less what the bare slabs gain in DFT. Band edges are those of the unstrained bulk crystals in HSE06, plus any spin–orbit shift from r²SCAN in VASP, lined up by the atoms' potentials in each slab's middle, and followed to the interface along any field there.", "check_against_measurements": {"summary": "The valence offsets were compared with published measurements on 103 pairs, whatever face was measured, and the conduction offsets on 40, many of them derived from measured gaps. They were 0.91 and 0.93 eV off (root mean square). Half of the valence offsets were within 0.38 eV, but 19 missed by over 1 eV, and the worst by 3.9 eV. Sorted afterwards, those with a face that is said to be made neutral by a partly filled plane, or with a warning of a field, did no better than predicting no change, and those with a gap of over 6 eV were about 1.2 eV off. The work and the dipole are unchecked. About a fifth of the library was added after this comparison: most of its magnets, ordered alloys and semimetals, every crystal of over 24 atoms, and those with Pr, Nd or a noble gas.", "properties": {"valence offset": {"bar": "missed, with a mean error in a change of 0.92 eV, against a bar of 0.35 and 1.76 for predicting no change", "least_change_taken_as_resolved": "0.95 eV"}, "conduction offset": {"bar": "missed, with a mean error in a change of 0.70 eV, against a bar of 0.35 and 1.42 for predicting no change", "least_change_taken_as_resolved": "0.95 eV"}}}, "known_limit": "Where our DFT code holds a lanthanide's 4f shell in the core, it uses pslibrary's PAW files with an added f projector. That projector was set by agreement with VASP, so a repeat in VASP isn't wholly independent.", "warnings": ["The 4f electrons of Tm are held in the core, as for a trivalent atom, by pslibrary's PAW files with an added f projector that was set by agreement with VASP.", "Nothing tests how far the two crystals would react in time, or whether this interface could be grown. Other faces, endings or oxygen contents can give very different values."], "caution": "Some of these results are doubtful; see the notes after them.", "substrate": {"formula": "AgLaOS", "space_group": "P4/nmm", "lattice_lengths_A": [4.052, 4.052, 9.009], "face": "(001)", "cells_in_the_ending": 1, "outer_planes_before_relaxing": "Ag, S at 1.7 Å (the cut goes through a plane of Ag₂, and leaves it partly filled, with Ag)", "on_the_relaxed_bare_face": "each element's outermost atom lies at a depth of 0.0 Å for Ag, 0.3 Å for S, 2.6 Å for La and 3.8 Å for O", "hse06_gap_eV": 2.39, "r2scan_rvv10_gap_without_spin_orbit_coupling_eV": 1.77, "spin_orbit_coupling_included": true, "bare_ionisation_energy_eV": 5.77, "bare_electron_affinity_eV": 3.38}, "film": {"formula": "NaTmS2", "space_group": "R-3m", "lattice_lengths_A": [3.896, 3.896, 19.649], "face": "(10-14)", "cells_in_the_ending": 1, "outer_planes_before_relaxing": "NaTmS₂, NaTmS₂ at 2.9 Å", "on_the_relaxed_bare_face": "each element's outermost atom lies at a depth of 0.0 Å for S, 0.1 Å for Na and 0.3 Å for Tm", "note": "The lattice lengths are the unstrained crystal's, and the bare levels the strained film's.", "hse06_gap_eV": 3.17, "r2scan_rvv10_gap_without_spin_orbit_coupling_eV": 2.67, "spin_orbit_coupling_included": true, "bare_ionisation_energy_eV": 5.87, "bare_electron_affinity_eV": 2.7}, "fit": "1 cell of NaTmS₂(10-14) on 2 of AgLaOS(001), with [1-210] along [100], in 32.8 Å² and 60 atoms; the film is strained by +4.0% and +2.0% in the plane and −0.9% along its normal", "values": {"valence_offset_eV": -0.26, "conduction_offset_eV": 0.51, "work_of_separation_J_per_m2": 1.2, "shortest_distance_across_A": 2.48, "interface_dipole_eV": -0.16, "alignment": "straddling (type I), with the lower conduction edge in AgLaOS and the higher valence edge in AgLaOS"}, "standard_errors": {}, "definitions": {"valence_offset_eV": "The film's valence edge less the substrate's.", "conduction_offset_eV": "The film's conduction edge less the substrate's.", "work_of_separation_J_per_m2": "The energy to part the interface into two relaxed slabs, with the film still strained.", "shortest_distance_across_A": "The shortest distance between an atom of the substrate and one of the film.", "interface_dipole_eV": "How far joining raises the film's levels against the substrate's, from where a common vacuum level puts them."}, "search": ["the learned potential PET-MAD, with D3's dispersion, relaxed 32 placings, and has a work of separation of 1.21 J/m² for this one", "AgLaOS ends, before relaxing and in one cell of its face, in Ag, S at 1.7 Å (the cut goes through a plane of Ag₂, and leaves it partly filled, with Ag)", "NaTmS₂ ends, before relaxing and in one cell of its face, in NaTmS₂, NaTmS₂ at 2.9 Å", "the potential has no spin, and was given Y in place of Tm"], "other_endings": [], "bonding": "shortest distance across 2.48 Å (S–Ag, the film's atom first); contacts within 1.17 times their covalent radii and 0.7 Å of both atoms' shortest: S–Ag 6.1 per nm² at 2.48–2.50 Å, Tm–S 3.0 per nm² at 2.76 Å", "structure": {"cell_A": [[4.052, 0.0, 0.0], [0.0, 8.104, 0.0], [0.0, 0.0, 50.4]], "symbols": "Ag S La O O La S Ag Ag S La O O La S Ag Ag S La O O La S Ag Ag S La O O La S Ag S Na Tm S S Na Tm S S Na Tm S S Na Tm S S Na Tm S S Na Tm S S Na Tm S", "substrate_atoms": 32, "positions_from_the_learned_potential_A": [[0.0, 8.1, 7.05], [4.04, 2.02, 8.26], [2.02, 8.1, 9.91], [4.05, 8.1, 11.1], [2.03, 2.03, 11.12], [0.0, 2.03, 12.35], [2.03, 0.0, 13.89], [0.0, 0.0, 15.62], [2.03, 2.03, 15.62], [0.0, 2.03, 17.36], [2.03, 0.0, 18.9], [4.05, 0.0, 20.17], [2.03, 2.01, 20.15], [0.01, 2.08, 21.35], [0.49, 0.01, 23.64], [1.97, 2.01, 24.17], [0.0, 4.05, 7.05], [4.04, 6.07, 8.26], [2.02, 4.05, 9.91], [4.05, 4.05, 11.1], [2.03, 6.08, 11.12], [0.0, 6.08, 12.35], [2.03, 4.05, 13.89], [0.0, 4.05, 15.62], [2.03, 6.08, 15.62], [0.0, 6.08, 17.36], [2.03, 4.05, 18.9], [0.01, 4.05, 20.07], [2.03, 6.1, 20.16], [0.01, 6.03, 21.35], [2.06, 4.05, 22.81], [2.0, 6.1, 24.18], [2.53, 5.56, 43.35], [0.5, 7.71, 43.25], [0.5, 3.8, 43.09], [2.53, 1.88, 43.19], [0.5, 3.6, 40.46], [2.52, 5.78, 40.47], [2.52, 1.69, 40.47], [0.5, 7.92, 40.38], [2.52, 1.67, 37.73], [0.5, 3.79, 37.64], [0.5, 7.84, 37.64], [2.52, 5.91, 37.56], [0.5, 7.83, 34.97], [2.52, 1.84, 34.89], [2.52, 5.89, 34.89], [0.5, 3.96, 34.8], [2.52, 5.88, 32.22], [0.5, 8.0, 32.13], [0.5, 3.94, 32.13], [2.52, 2.01, 32.05], [0.5, 3.85, 29.4], [2.52, 6.04, 29.37], [2.52, 1.96, 29.33], [0.5, 0.1, 29.22], [2.55, 1.9, 26.6], [0.49, 4.11, 26.58], [0.51, 8.06, 26.44], [2.55, 6.22, 26.6]], "relaxed_positions_A": [[0.0, 8.1, 7.05], [4.04, 2.02, 8.26], [2.02, 8.1, 9.91], [4.05, 8.1, 11.1], [2.03, 2.03, 11.12], [0.0, 2.03, 12.35], [2.03, 0.0, 13.89], [0.0, 0.0, 15.62], [2.03, 2.03, 15.62], [0.0, 2.03, 17.36], [2.03, 0.0, 18.9], [4.05, 0.0, 20.17], [2.03, 2.01, 20.15], [0.01, 2.08, 21.36], [0.4, 0.02, 23.7], [1.96, 1.99, 24.19], [0.0, 4.05, 7.05], [4.04, 6.07, 8.26], [2.02, 4.05, 9.91], [4.05, 4.05, 11.1], [2.03, 6.08, 11.12], [0.0, 6.08, 12.35], [2.03, 4.05, 13.89], [0.0, 4.05, 15.62], [2.03, 6.08, 15.62], [0.0, 6.08, 17.36], [2.03, 4.05, 18.9], [0.0, 4.05, 20.05], [2.03, 6.1, 20.15], [0.01, 6.03, 21.36], [2.06, 4.06, 22.85], [1.98, 6.13, 24.19], [2.5, 5.5, 43.28], [0.48, 7.65, 43.18], [0.48, 3.74, 43.02], [2.5, 1.82, 43.12], [0.47, 3.54, 40.39], [2.5, 5.72, 40.4], [2.5, 1.63, 40.4], [0.48, 7.86, 40.31], [2.5, 1.61, 37.66], [0.47, 3.73, 37.57], [0.48, 7.78, 37.57], [2.5, 5.85, 37.49], [0.47, 7.77, 34.9], [2.5, 1.78, 34.82], [2.5, 5.83, 34.82], [0.48, 3.9, 34.73], [2.5, 5.82, 32.15], [0.47, 7.94, 32.06], [0.48, 3.88, 32.06], [2.5, 1.95, 31.98], [0.47, 3.8, 29.39], [2.49, 6.02, 29.34], [2.5, 1.93, 29.31], [0.47, 0.11, 29.19], [2.53, 1.87, 26.62], [0.46, 4.11, 26.56], [0.5, 8.06, 26.46], [2.52, 6.26, 26.6]], "largest_force_eV_per_A": 0.016}, "notes_on_the_results": {"warnings": ["AgLaOS's bare levels, and so the dipole, are those of its partly filled plane, and may be far from a real surface's. So may the line-up, where the crystals hardly bond.", "In the slab of NaTmS₂, the elements' potentials have shifted from the bulk's by amounts that differ by 0.48 eV, and their mean places its edges.", "The joined cell has rearranged, moving an atom of S in AgLaOS by 1.8 Å, and another search could end elsewhere.", "Alone, the slab of AgLaOS has rearranged, moving an atom of S by 2.2 Å, much as in the joined cell. Its bare levels are that slab's, and the work is measured against it."]}, "run_times": ["structure search with the learned potential PET-MAD and D3 (60 atoms): 116 s on 16 vCPUs (AMD EPYC).", "r²SCAN+rVV10 potentials and edges of a bulk crystal in our DFT code, 2 runs (4 to 8 atoms): 8 to 13 s each on 16 vCPUs (Intel Xeon).", "HSE06 band edges of a bulk crystal in our DFT code (8 atoms): 17 s on 16 vCPUs (Intel Xeon).", "HSE06 band edges of a bulk crystal in our DFT code (4 atoms): 19 s on 16 vCPUs (AMD EPYC).", "r²SCAN+rVV10 relaxation of a slab in our DFT code, 3 runs (28 to 60 atoms): 36 to 115 s each on 16 vCPUs (Intel Xeon).", "r²SCAN+rVV10 single point of a slab in our DFT code, 3 runs (28 to 60 atoms): 43 to 146 s each on 16 vCPUs (Intel Xeon)."]}